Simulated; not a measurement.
{"interface": "coincidence interface of Al3Sc(111) with N-terminated WC-type TaN(0001)", "series": ["Clean interfaces of Al3Sc(111) with liners and caps", "Clean interfaces of conductors with N-terminated WC-type TaN(0001)"], "method": "Plane-wave PAW r²SCAN in our DFT code, at 0 K, with a smooth cutoff centred on 510 eV. The cell is a superlattice of 156 atoms and 87 Å², with no vacuum. The wire, Al3Sc, has its own lattice, and its partner is strained to fit. The atoms and the period were relaxed with 3×3 k-points in the plane and 0.25 eV of Gaussian smearing. The works are from single points with 4×4 k-points and 0.2 eV, extrapolated to no smearing, each with a search for lower electronic states, magnetic ones included. The superlattice's k-points are staggered along z on purpose, for which our DFT code can warn of an asymmetric mesh. A parted cell has 13 Å of vacuum and a dipole correction, and was shaken and relaxed, with the atoms at the superlattice's second interface held. No reconstruction of a bare face was searched for. r²SCAN+rVV10, PBEsol and RPBE are single points on those structures, scaled to their own volumes of Al3Sc.", "search": "The learned potentials PET-MAD-XS and PET-MAD proposed forms of a slab, in three independent searches. They made 96 relaxations and 176 short anneals, over translations of one crystal and over the number of Al3Sc formula units at the interface. DFT's low forms then had 8 anneals of 20 ps on another learned potential. The orientation and the partner's termination were chosen, and not searched. The interface was kept sharp, so mixing and reaction weren't tried. The wire's termination was chosen too, and it kept its formula, though a real interface may be richer in one of its elements. r²SCAN relaxed 6 of the forms. The lowest (on the finer mesh, where several were close), or a more symmetric one within 0.03 eV of it, was closed into the superlattice, whose second interface is as cut. That was relaxed again when shaken. Nothing there was over 0.05 eV lower.", "known_errors": "On the same structures of nine interfaces with small repeats and no magnetic metal, two of them with compound wires, VASP's r²SCAN (with rVV10 for one), on other k-points, gave works of separation within 0.05 J/m², and within 1.4%, of our DFT code's. In 12 interfaces with elemental wires that were drawn at random, and in five on SiO2, further anneals of twice the length, from another seed, found no form over 0.05 eV lower. No conductor's thickness was tested. A real liner is often amorphous, off its formula, oxidised or mixed with the wire, and a small cell has no widely spaced misfit dislocations.", "lab_check": "This sort missed its lab check, of works of adhesion. Differences between pairs were off by 1.35 J/m², or 143% of their measured size. Ours was the weakest of the one to three interfaces that we calculated for a pair. Those are at 0 K, and their bare faces can be far more reactive than real ones, while most measurements were made hot.", "doubts": ["Some of these results are doubtful; see the notes after them."], "works": {"about": "The work of adhesion parts the two materials, and leaves a perfect face of Al3Sc. It's also the work of separation. The last work parts the wire itself, and leaves its 12 nearest atoms in the cell on the partner, in the nearest minimum.", "work_of_adhesion_J_m2": {"r²SCAN": 5.52, "r²SCAN+rVV10": 6.11, "PBEsol": 5.6, "RPBE": 4.21}, "work_of_parting_within_the_wire_J_m2": {"r²SCAN": 2.63, "r²SCAN+rVV10": 3.01, "PBEsol": 2.7, "RPBE": 2.15}, "weaker_cut_by_the_works_of_separation_and_of_parting": {"within the wire": ["r²SCAN", "r²SCAN+rVV10", "PBEsol", "RPBE"]}}, "r²SCAN": {"surface_cells_of_wire_and_partner": [1, 4], "angle_between_their_shortest_lattice_vectors_deg": 0.0, "wire_strain_percent": 0, "partner_principal_strains_percent": [-1.6, -1.6], "wire_thickness_A": 13.1, "partner_thickness_A": 9.9, "wire_atoms_in_a_full_layer": 12, "wire_atoms_added_at_the_interface": 0, "wires_outer_layers": [{"atoms": 12, "spacing_from_the_partners_first_layer_A": 1.2}], "pairs_across_the_interface": {"Al-N": {"shortest_A": 2.01, "within_2.3_A": {"pairs_per_nm2": 31.1, "mean_A": 2.02}}, "Al-Ta": {"shortest_A": 3.06, "within_3.49_A": {"pairs_per_nm2": 31.1, "mean_A": 3.08}}, "Sc-N": {"shortest_A": 2.17, "within_2.89_A": {"pairs_per_nm2": 10.4, "mean_A": 2.17}}, "Sc-Ta": {"shortest_A": 3.2, "within_4.08_A": {"pairs_per_nm2": 10.4, "mean_A": 3.2}}}, "layers": {"the wire's first layer": {"Al": {"atoms": 9, "range_of_heights_A": 0.0}, "Sc": {"atoms": 3, "range_of_heights_A": 0.0}}, "the partner's first layer": {"N": {"atoms": 12, "range_of_heights_A": 0.1}}, "the wire's middle": {"Al": {"atoms": 18}, "Sc": {"atoms": 6}}, "the partner's middle": {"N": {"atoms": 24}, "Ta": {"atoms": 12}}}, "work_functions_of_the_bare_faces_eV": {"wire": 4.39, "partner, as strained": 6.47}, "with_more_or_fewer_of_the_wires_atoms": {"about": "These are on the relaxations' mesh, with atoms taken from or given to bulk Al3Sc. The search's slabs have only about 8 Å of the wire, with a free face, and could slide and rebuild.", "lowest_slab_found_by_atoms_added_eV": {"-4": 4.49, "0": 0.0, "+4": 6.74, "+12": 0.74}}}, "structure": {"about": "The superlattice's repeat, relaxed in r²SCAN, in Å. The interface is at z = 11.48, with the wire below it, and x is the wire's [10-1].", "cell": [[5.779, 0.0, 0.0], [-2.89, 5.005, 0.0], [-2.89, 1.668, 22.965]], "atoms": ["Sc 2.890 1.668 1.313", "Al -1.469 4.184 1.430", "Al 0.000 1.640 1.430", "Al 1.469 4.184 1.430", "Al 1.453 2.497 3.761", "Al 0.000 5.014 3.761", "Al -1.453 2.497 3.761", "Sc -2.890 5.004 3.767", "Al 4.328 0.837 6.120", "Al 2.890 3.329 6.120", "Al 1.451 0.837 6.120", "Sc 0.000 3.336 6.166", "Sc 2.890 1.668 8.496", "Al -1.435 4.165 8.513", "Al 0.000 1.679 8.513", "Al 1.435 4.165 8.513", "Sc -2.890 5.004 10.764", "Al 1.490 2.476 10.920", "Al 0.000 5.056 10.920", "Al -1.490 2.476 10.920", "N 0.000 3.336 12.008", "N -1.416 5.855 12.109", "N -2.890 3.303 12.109", "N -4.363 5.855 12.109", "Ta 0.000 1.665 13.498", "Ta 1.447 4.172 13.498", "Ta -1.447 4.172 13.498", "Ta 2.890 1.668 13.521", "N 0.000 3.336 14.950", "N -1.449 5.836 14.959", "N -2.890 3.341 14.959", "N -4.330 5.836 14.959", "Ta 0.000 1.668 16.401", "Ta 1.444 4.170 16.401", "Ta -1.444 4.170 16.401", "Ta 2.890 1.668 16.406", "N 0.000 3.336 17.845", "N -1.448 5.837 17.850", "N -2.890 3.339 17.850", "N -4.332 5.837 17.850", "Ta 2.890 1.668 19.296", "Ta 0.000 1.662 19.303", "Ta 1.450 4.173 19.303", "Ta -1.450 4.173 19.303", "N 0.000 3.336 20.667", "N -1.401 5.864 20.737", "N -2.890 3.285 20.737", "N -4.378 5.864 20.737", "Al 1.417 2.518 21.874", "Al 0.000 4.972 21.874", "Al -1.417 2.518 21.874", "Sc -2.890 5.004 22.115"]}, "notes_on_the_results": {"doubts": ["For the parted cell our DFT code warned of unconfirmed_nonmagnetic_state (in r²SCAN and r²SCAN+rVV10)."]}, "run_times": ["search for the interface's forms with the learned potentials PET-MAD-XS and PET-MAD, 3 runs (132 atoms): 632 to 1,148 s each on 16 vCPUs (AMD EPYC, Intel Xeon).", "r²SCAN relaxation of a bulk crystal, in our DFT code, 2 runs (2 to 4 atoms): 8 to 16 s each on 8 vCPUs (AMD EPYC).", "r²SCAN relaxation, in our DFT code, 3 runs (128 to 136 atoms): 75 to 180 s each on 16 vCPUs (AMD EPYC).", "r²SCAN relaxation, in our DFT code, 8 runs (132 to 156 atoms): 10 to 20 s each on one H200.", "anneals by molecular dynamics, and relaxations with a learned potential, and not DFT, 2 runs (132 to 144 atoms): 352 to 391 s each on one shared H100.", "search for the second interface's translation with the learned potential PET-MAD (156 atoms): 42 s on 8 vCPUs (Intel Xeon).", "r²SCAN single point, in our DFT code, 3 runs (156 atoms): 50 to 121 s each on one H200.", "r²SCAN+rVV10 relaxation of a bulk crystal, in our DFT code (4 atoms): 12 s on 8 vCPUs (AMD EPYC).", "r²SCAN+rVV10 single point, in our DFT code, 3 runs (156 atoms): 47 to 194 s each on one H200.", "PBEsol relaxation of a bulk crystal, in our DFT code (4 atoms): 10 s on 8 vCPUs (AMD EPYC).", "PBEsol single point, in our DFT code, 3 runs (156 atoms): 27 to 55 s each on one H200.", "RPBE relaxation of a bulk crystal, in our DFT code (4 atoms): 9 s on 8 vCPUs (AMD EPYC).", "RPBE single point, in our DFT code, 3 runs (156 atoms): 22 to 33 s each on one H200."]}